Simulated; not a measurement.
{"series": "Ordered monolayers: R = 1H,1H,2H,2H-perfluorodecyl; bare Re(0001); 2.54 molecules per nm²", "what_changes": "the head", "about": "These values are gathered from the members' own records, and the series may have further members that aren't given here. A pair of members is compared in the methods that have both. The methods disagree on it if two put it in opposite orders, each by more than any stated margin, and it's otherwise too close to tell if one is within that margin. Signs are counted likewise. A percentage is null where the mean size is within the margin. Agreement between methods doesn't show that they're right.", "quantities": [{"quantity": "the energy of the equation, per molecule, in eV", "methods_and_checks": ["Plane-wave PAW DFT in VASP 6.6.1, at 0 K with no vibrations. rev-vdW-DF2 relaxed the structures, and r²SCAN+rVV10, optB88-vdW and BEEF-vdW are single points on those. These calculations missed our marks against measured monolayers, as their changes of work function are off by 69 to 87%, mostly too negative, and their energies are unchecked. A second, harder search of 55 random layers found a packing over 0.1 eV lower for 3 of them, by up to 0.3 eV (16%). It moved their changes of work function, which depend strongly on the packing, by about 0.14 eV (12%) on average, and by up to 1.6 eV."], "members": [{"member": "R–COOH → RCOO* + ½ H₂", "rev-vdW-DF2": -1.98, "r²SCAN+rVV10": -2.22, "optB88-vdW": -2.47, "BEEF-vdW": -1.91}, {"member": "R–NH₂ → RNH₂*", "rev-vdW-DF2": -1.86, "r²SCAN+rVV10": -2.12, "optB88-vdW": -2.29, "BEEF-vdW": -1.66}, {"member": "R–PO(OH)₂ → RPO₃H* + ½ H₂", "rev-vdW-DF2": -2.65, "r²SCAN+rVV10": -3.1, "optB88-vdW": -3.17, "BEEF-vdW": -2.29}, {"member": "R–SH → RS* + ½ H₂", "rev-vdW-DF2": -2.82, "r²SCAN+rVV10": -3.15, "optB88-vdW": -3.13, "BEEF-vdW": -2.58}], "agreement": {"margin": 0.1, "all methods": {"on_each_member's_sign": {"agree": 4, "disagree": 0}, "on_each_pair's_order": {"agree": 4, "disagree": 0, "too_close_to_tell": 2}}, "r²SCAN+rVV10 against rev-vdW-DF2": {"on_each_member's_sign": {"agree": 4, "disagree": 0}, "on_each_pair's_order": {"agree": 4, "disagree": 0, "too_close_to_tell": 2}, "mean_difference": -0.32, "mean_absolute_difference_as_percent_of_the_mean_size": 13.7, "mean_absolute_difference_in_changes_between_members_as_percent_of_their_mean_size": 19.7}, "optB88-vdW against rev-vdW-DF2": {"on_each_member's_sign": {"agree": 4, "disagree": 0}, "on_each_pair's_order": {"agree": 5, "disagree": 0, "too_close_to_tell": 1}, "mean_difference": -0.438, "mean_absolute_difference_as_percent_of_the_mean_size": 18.8, "mean_absolute_difference_in_changes_between_members_as_percent_of_their_mean_size": 19.4}, "BEEF-vdW against rev-vdW-DF2": {"on_each_member's_sign": {"agree": 4, "disagree": 0}, "on_each_pair's_order": {"agree": 6, "disagree": 0}, "mean_difference": 0.217, "mean_absolute_difference_as_percent_of_the_mean_size": 9.3, "mean_absolute_difference_in_changes_between_members_as_percent_of_their_mean_size": 25.6}}}, {"quantity": "the change of work function, in eV", "methods_and_checks": ["Plane-wave PAW DFT in VASP 6.6.1, at 0 K with no vibrations. rev-vdW-DF2 relaxed the structures, and r²SCAN+rVV10, optB88-vdW and BEEF-vdW are single points on those. These calculations missed our marks against measured monolayers, as their changes of work function are off by 69 to 87%, mostly too negative, and their energies are unchecked. A second, harder search of 55 random layers found a packing over 0.1 eV lower for 3 of them, by up to 0.3 eV (16%). It moved their changes of work function, which depend strongly on the packing, by about 0.14 eV (12%) on average, and by up to 1.6 eV."], "members": [{"member": "R–COOH → RCOO* + ½ H₂", "rev-vdW-DF2": -0.66, "r²SCAN+rVV10": -0.74, "optB88-vdW": -0.6}, {"member": "R–NH₂ → RNH₂*", "rev-vdW-DF2": -1.32, "r²SCAN+rVV10": -1.39, "optB88-vdW": -1.3, "BEEF-vdW": -1.23}, {"member": "R–PO(OH)₂ → RPO₃H* + ½ H₂"}, {"member": "R–SH → RS* + ½ H₂"}]}]}